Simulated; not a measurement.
{"formula": "Sr6Mg2N", "space_group": "Fm-3m", "property": "magnetic ground state among collinear orders", "method": {"name": "r²SCAN", "program": "dft", "known_error": "On metals with no moment on V to Ni or in an f shell in our tests, it told rightly whether a magnet has a net moment or is an antiferromagnet in 4 of 7, gave moments to 7 of 18 that have no magnetic order, and made weak magnets' moments several times too large. Its competing phases and elements may have used one too. Put on one zero, their energies agreed within 0.13 meV per atom in nine of ten, but about one magnetic run in fifty ended in another state."}, "notes": ["The moments are spins alone, and a site's is that within a sphere whose radius is about 0.4 of its atom's shortest bond.", "The polarisation is averaged over about 0.1 eV."], "caution": "Some of these results are doubtful; see the notes after them.", "structure": {"cell": {"a": 11.061}, "sites": [["Sr", "24e", 0.2351, 0, 0], ["Mg", "8c", 0.25, 0.25, 0.25], ["N", "4a", 0, 0, 0]], "relaxed_in": "r²SCAN", "starting_structure": "a guess, made by putting other elements into another crystal's structure, and relaxing or resizing it with learned potentials"}, "values": {"magnetic_order": "ferromagnetic", "kind_of_order_is_decided_in_this_method": true, "net_moment_μB_per_formula_unit": 1.21, "magnetisation_T": 0.042, "site_moments_μB": {"Mg": 0.04}, "spin_polarisation_at_fermi_level_percent": 10, "list_of_orders": [{"order": "parallel spins", "energy_meV_per_magnetic_atom": 0}, {"order": "no moments", "energy_meV_per_magnetic_atom": 15.2}]}, "ground_state": {"method": "r²SCAN", "program": "dft", "energy_above_hull_meV_per_atom": 7}, "notes_on_the_results": {"notes": ["By their coarse meshes of k-points, the list's energies can be several meV off.", "DFT often gives a metal weak moments that the real one lacks, so this one's may not be real.", "This is the lowest state found from four collinear starts. The list's distances and energies, per Sr or Mg atom, are from rougher runs with fewer k-points, on the structure relaxed from parallel spins. With the two compared states relaxed and with the full k-points, the best other state lies 12.6 meV per Sr or Mg atom higher. Most of the moment lies outside the spheres of the atoms that count as magnetic, so these energies aren't couplings between those atoms' spins."]}}